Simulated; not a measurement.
{"series": "Wet etching by HF with H₃O⁺, with 3 further water molecules: MO(OH)₂–NHMO(OH)₂", "what_changes": "the element M", "about": "These values are gathered from the members' own records, and the series may have further members that aren't given here. A pair of members is compared in the methods that have both. The methods disagree on it if two put it in opposite orders, each by more than any stated margin, and it's otherwise too close to tell if one is within that margin. Signs are counted likewise. A percentage is null where the mean size is within the margin. Agreement between methods doesn't show that they're right.", "quantities": [{"quantity": "the free-energy barrier at 25 °C, in kJ/mol, as the largest rise from the separate reactants, their complex or an intermediate", "methods_and_checks": ["Each cluster is a free molecule, whose name gives the bond that breaks after a dash, or as atoms 1 and 2 of its SMILES, and one step's rate isn't a film's etch rate. The functionals' values are def2-TZVPD single points by PySCF 2.15.1, in SMD water unless another continuum is named, on B3LYP-D4's structures, which a learned potential proposed, and with B3LYP-D4's vibrations. Any CCSD(T) is Psi4 1.11's DLPNO, with MP2's correction to the basis limit and ωB97M-V's solvation. The separate reactants are the cluster alone, and the etchant with its waters, each at 1 mol/L but for water, which is pure. Every method's barrier is along the path whose top is the lowest found by ωB97M-V, though it may start from a minimum beside that path, and every method's highest free energy is on that same path, which needn't be the lowest by the other methods. These calculations missed their check against measurements. ωB97M-V's barriers are 13 kJ/mol (17%) off on average for molecules in water, and order 49 of 53 clearly different pairs rightly, but its differences are about as far off as the measured ones are large. Against films' etch rates it's 27 kJ/mol (30%) off for Si, Ge and their compounds, and 44 (54%) too low for metals' oxides. It orders only 24 of 35 clear pairs of films rightly, and wrongly makes nitride faster than silica in dilute HF, and Ge slower than Si in H₂O₂.", "A metal starts with at most four neighbours here, fewer than it has in many solids, and so may react far more easily than its film. Its levels include its uptake of water, which is taken to be fast, so they aren't like for like with a nonmetal's. It can take up only the case's own few waters, which it shares with any second metal, so it may still have too few.", "The etchant's parts start together, and the cost of bringing them together from a dilute bath is left out."], "members": [{"member": "NbO(OH)₂–NHNbO(OH)₂", "note": "Binding first. Its zero leaves out the coming together of HF and H₃O⁺ from a dilute bath, whose free energy is +21 kJ/mol by ωB97M-V at 1 mol/L, from three waters round each.", "ωB97M-V": 29.1, "PBE0-D3(BJ)": 29.0, "r²SCAN-D4": 31.7, "LC-ωPBE-D3(BJ)": 34.4, "ωB97M-V in C-PCM": 29.8}, {"member": "TaO(OH)₂–NHTaO(OH)₂", "note": "Binding first. Its zero leaves out the coming together of HF and H₃O⁺ from a dilute bath, whose free energy is +21 kJ/mol by ωB97M-V at 1 mol/L, from three waters round each.", "ωB97M-V": 53.7, "PBE0-D3(BJ)": 50.7, "r²SCAN-D4": 49.7, "LC-ωPBE-D3(BJ)": 58.4, "ωB97M-V in C-PCM": 65.6}], "agreement": {"margin": 4.0, "all methods": {"on_each_member's_sign": {"agree": 2, "disagree": 0}, "on_each_pair's_order": {"agree": 1, "disagree": 0}}, "PBE0-D3(BJ) against ωB97M-V": {"on_each_member's_sign": {"agree": 2, "disagree": 0}, "on_each_pair's_order": {"agree": 1, "disagree": 0}, "mean_difference": -1.55, "mean_absolute_difference_as_percent_of_the_mean_size": 3.7, "mean_absolute_difference_in_changes_between_members_as_percent_of_their_mean_size": 11.8}, "r²SCAN-D4 against ωB97M-V": {"on_each_member's_sign": {"agree": 2, "disagree": 0}, "on_each_pair's_order": {"agree": 1, "disagree": 0}, "mean_difference": -0.7, "mean_absolute_difference_as_percent_of_the_mean_size": 8.0, "mean_absolute_difference_in_changes_between_members_as_percent_of_their_mean_size": 26.8}, "LC-ωPBE-D3(BJ) against ωB97M-V": {"on_each_member's_sign": {"agree": 2, "disagree": 0}, "on_each_pair's_order": {"agree": 1, "disagree": 0}, "mean_difference": 5.0, "mean_absolute_difference_as_percent_of_the_mean_size": 12.1, "mean_absolute_difference_in_changes_between_members_as_percent_of_their_mean_size": 2.4}, "ωB97M-V in C-PCM against ωB97M-V": {"on_each_member's_sign": {"agree": 2, "disagree": 0}, "on_each_pair's_order": {"agree": 1, "disagree": 0}, "mean_difference": 6.3, "mean_absolute_difference_as_percent_of_the_mean_size": 15.2, "mean_absolute_difference_in_changes_between_members_as_percent_of_their_mean_size": 45.5}}}, {"quantity": "the path's highest free energy above the separate reactants at 25 °C, in kJ/mol", "methods_and_checks": ["Each cluster is a free molecule, whose name gives the bond that breaks after a dash, or as atoms 1 and 2 of its SMILES, and one step's rate isn't a film's etch rate. The functionals' values are def2-TZVPD single points by PySCF 2.15.1, in SMD water unless another continuum is named, on B3LYP-D4's structures, which a learned potential proposed, and with B3LYP-D4's vibrations. Any CCSD(T) is Psi4 1.11's DLPNO, with MP2's correction to the basis limit and ωB97M-V's solvation. The separate reactants are the cluster alone, and the etchant with its waters, each at 1 mol/L but for water, which is pure. Every method's barrier is along the path whose top is the lowest found by ωB97M-V, though it may start from a minimum beside that path, and every method's highest free energy is on that same path, which needn't be the lowest by the other methods. These calculations missed their check against measurements. ωB97M-V's barriers are 13 kJ/mol (17%) off on average for molecules in water, and order 49 of 53 clearly different pairs rightly, but its differences are about as far off as the measured ones are large. Against films' etch rates it's 27 kJ/mol (30%) off for Si, Ge and their compounds, and 44 (54%) too low for metals' oxides. It orders only 24 of 35 clear pairs of films rightly, and wrongly makes nitride faster than silica in dilute HF, and Ge slower than Si in H₂O₂.", "A metal starts with at most four neighbours here, fewer than it has in many solids, and so may react far more easily than its film. Its levels include its uptake of water, which is taken to be fast, so they aren't like for like with a nonmetal's. It can take up only the case's own few waters, which it shares with any second metal, so it may still have too few.", "The etchant's parts start together, and the cost of bringing them together from a dilute bath is left out."], "members": [{"member": "NbO(OH)₂–NHNbO(OH)₂", "ωB97M-V": -79.3, "PBE0-D3(BJ)": -50.2, "r²SCAN-D4": -66.7, "LC-ωPBE-D3(BJ)": -79.3, "ωB97M-V in C-PCM": -96.2}, {"member": "TaO(OH)₂–NHTaO(OH)₂", "ωB97M-V": -111.5, "PBE0-D3(BJ)": -84.3, "r²SCAN-D4": -100.6, "LC-ωPBE-D3(BJ)": -115.3, "ωB97M-V in C-PCM": -146.2}], "agreement": {"margin": 4.0, "all methods": {"on_each_member's_sign": {"agree": 2, "disagree": 0}, "on_each_pair's_order": {"agree": 1, "disagree": 0}}, "PBE0-D3(BJ) against ωB97M-V": {"on_each_member's_sign": {"agree": 2, "disagree": 0}, "on_each_pair's_order": {"agree": 1, "disagree": 0}, "mean_difference": 28.1, "mean_absolute_difference_as_percent_of_the_mean_size": 29.5, "mean_absolute_difference_in_changes_between_members_as_percent_of_their_mean_size": 5.9}, "r²SCAN-D4 against ωB97M-V": {"on_each_member's_sign": {"agree": 2, "disagree": 0}, "on_each_pair's_order": {"agree": 1, "disagree": 0}, "mean_difference": 11.8, "mean_absolute_difference_as_percent_of_the_mean_size": 12.3, "mean_absolute_difference_in_changes_between_members_as_percent_of_their_mean_size": 5.3}, "LC-ωPBE-D3(BJ) against ωB97M-V": {"on_each_member's_sign": {"agree": 2, "disagree": 0}, "on_each_pair's_order": {"agree": 1, "disagree": 0}, "mean_difference": -1.9, "mean_absolute_difference_as_percent_of_the_mean_size": 2.0, "mean_absolute_difference_in_changes_between_members_as_percent_of_their_mean_size": 11.8}, "ωB97M-V in C-PCM against ωB97M-V": {"on_each_member's_sign": {"agree": 2, "disagree": 0}, "on_each_pair's_order": {"agree": 1, "disagree": 0}, "mean_difference": -25.8, "mean_absolute_difference_as_percent_of_the_mean_size": 27.0, "mean_absolute_difference_in_changes_between_members_as_percent_of_their_mean_size": 55.3}}}]}